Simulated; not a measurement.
{"material": "P6₃/mmc Zr₂N₂S(0001) on F-43m GaN(110)", "family": "junctions of semiconductors and insulators", "design": {"substrate": "GaN F-43m", "film": "Zr2N2S", "fit": 1}, "method": "One abrupt interface between two stoichiometric slabs in vacuum, at 0 K, with the film strained to the substrate. Indices are on the axes of each space group's standard setting. Each crystal was relaxed beforehand in r²SCAN+rVV10 in VASP. The learned potential PET-MAD ranked its faces and endings, and with D3 chose the arrangement, and but for magnetic metals and some other magnets set the film's thinning and inner displacements and each slab's far face, which DFT holds as they are. r²SCAN+rVV10 in our DFT code (PAW, 480 eV, dipole correction) relaxed up to 6 Å on each side of the interface, and the same atoms of each slab alone, for up to three pairs of endings. The values are those of the pair with the highest work of separation less the cost of its two cuts, which is the potential's less what the bare slabs gain in DFT. Band edges are those of the unstrained bulk crystals in HSE06, plus any spin–orbit shift from r²SCAN in VASP, lined up by the atoms' potentials in each slab's middle, and followed to the interface along any field there.", "check_against_measurements": {"summary": "The valence offsets were compared with published measurements on 103 pairs, whatever face was measured, and the conduction offsets on 40, many of them derived from measured gaps. They were 0.91 and 0.93 eV off (root mean square). Half of the valence offsets were within 0.38 eV, but 19 missed by over 1 eV, and the worst by 3.9 eV. Sorted afterwards, those with a face that is said to be made neutral by a partly filled plane, or with a warning of a field, did no better than predicting no change, and those with a gap of over 6 eV were about 1.2 eV off. The work and the dipole are unchecked. About a fifth of the library was added after this comparison: most of its magnets, ordered alloys and semimetals, every crystal of over 24 atoms, and those with Pr, Nd or a noble gas.", "properties": {"valence offset": {"bar": "missed, with a mean error in a change of 0.92 eV, against a bar of 0.35 and 1.76 for predicting no change", "least_change_taken_as_resolved": "0.95 eV"}, "conduction offset": {"bar": "missed, with a mean error in a change of 0.70 eV, against a bar of 0.35 and 1.42 for predicting no change", "least_change_taken_as_resolved": "0.95 eV"}}}, "known_limit": "Our DFT code often warns that a k-mesh, which is shifted off Γ, lacks the crystal's symmetry. For 107 bulk crystals with that warning, the HSE06 gaps were within 0.1 eV of VASP's. Its effect on the slabs is untested.", "warnings": ["Nothing tests how far the two crystals would react in time, or whether this interface could be grown. Other faces, endings or oxygen contents can give very different values."], "substrate": {"formula": "GaN", "space_group": "F-43m", "lattice_lengths_A": [4.497, 4.497, 4.497], "face": "(110)", "cells_in_the_ending": 1, "outer_planes_before_relaxing": "GaN, GaN at 1.6 Å", "on_the_relaxed_bare_face": "each element's outermost atom lies at a depth of 0.0 Å for N and 0.2 Å for Ga", "hse06_gap_eV": 3.0, "r2scan_rvv10_gap_without_spin_orbit_coupling_eV": 2.14, "spin_orbit_coupling_included": true, "bare_ionisation_energy_eV": 6.66, "bare_electron_affinity_eV": 3.66}, "film": {"formula": "Zr2N2S", "space_group": "P6_3/mmc", "lattice_lengths_A": [3.612, 3.612, 12.842], "face": "(0001)", "cells_in_the_ending": 1, "outer_planes_before_relaxing": "N, Zr at 0.4 Å, S at 2.3 Å", "on_the_relaxed_bare_face": "each element's outermost atom lies at a depth of 0.0 Å for N, 0.5 Å for Zr and 2.4 Å for S", "note": "The lattice lengths are the unstrained crystal's, and the bare levels the strained film's.", "hse06_gap_eV": 1.43, "r2scan_rvv10_gap_without_spin_orbit_coupling_eV": 0.88, "spin_orbit_coupling_included": true, "bare_ionisation_energy_eV": 5.72, "bare_electron_affinity_eV": 4.29}, "fit": "5 cells of Zr₂N₂S(0001) on 4 of GaN(110), with [1-100] along [1-10], in 57.2 Å² and 196 atoms; the film is strained by +1.7% and −0.4% in the plane and −0.4% along its normal", "values": {"valence_offset_eV": 0.79, "conduction_offset_eV": -0.78, "work_of_separation_J_per_m2": 1.92, "shortest_distance_across_A": 1.95, "interface_dipole_eV": -0.15, "alignment": "straddling (type I), with the lower conduction edge in Zr₂N₂S and the higher valence edge in Zr₂N₂S"}, "standard_errors": {}, "definitions": {"valence_offset_eV": "The film's valence edge less the substrate's.", "conduction_offset_eV": "The film's conduction edge less the substrate's.", "work_of_separation_J_per_m2": "The energy to part the interface into two relaxed slabs, with the film still strained.", "shortest_distance_across_A": "The shortest distance between an atom of the substrate and one of the film.", "interface_dipole_eV": "How far joining raises the film's levels against the substrate's, from where a common vacuum level puts them."}, "search": ["the learned potential PET-MAD, with D3's dispersion, relaxed 32 placings, and has a work of separation of 1.92 J/m² for this one", "GaN ends, before relaxing and in one cell of its face, in GaN, GaN at 1.6 Å", "Zr₂N₂S ends, before relaxing and in one cell of its face, in N, Zr at 0.4 Å, S at 2.3 Å"], "other_endings": [], "bonding": "shortest distance across 1.95 Å (N–Ga, the film's atom first); contacts within 1.17 times their covalent radii and 0.7 Å of both atoms' shortest: N–Ga 7.0 per nm² at 1.95–2.12 Å, Zr–N 7.0 per nm² at 2.19–2.47 Å, Zr–Ga 1.7 per nm² at 2.80 Å", "structure": {"cell_A": [[-6.359, 0.0, 0.0], [-3.18, -8.993, 0.0], [0.0, 0.0, 57.6]], "symbols": "Ga N Ga N Ga N Ga N Ga N Ga N Ga N Ga N Ga N Ga N Ga N Ga N Ga N Ga N Ga N Ga N Ga N Ga N Ga N Ga N Ga N Ga N Ga N Ga N Ga N Ga N Ga N Ga N Ga N Ga N Ga N Ga N Ga N Ga N Ga N Ga N Ga N Ga N Ga N Ga N Ga N Ga N Ga N Ga N Ga N Ga N Ga N Ga N N Zr S Zr N N Zr S Zr N N Zr S Zr N N Zr S Zr N N Zr S Zr N N Zr S Zr N N Zr S Zr N N Zr S Zr N N Zr S Zr N N Zr S Zr N N Zr S Zr N N Zr S Zr N N Zr S Zr N N Zr S Zr N N Zr S Zr N N Zr S Zr N N Zr S Zr N N Zr S Zr N N Zr S Zr N N Zr S Zr N", "substrate_atoms": 96, "positions_from_the_learned_potential_A": [[-4.77, -2.03, 7.43], [-3.18, -1.13, 7.2], [-6.36, -4.48, 8.75], [-4.77, -3.38, 8.79], [-4.77, -2.24, 10.41], [-6.36, -1.11, 10.38], [-6.36, -4.5, 11.97], [-4.77, -3.37, 11.97], [-4.77, -2.25, 13.56], [-6.36, -1.12, 13.56], [-3.18, -4.5, 15.15], [-4.77, -3.37, 15.15], [-4.77, -2.25, 16.74], [-3.18, -1.12, 16.74], [-6.36, -4.5, 18.33], [-4.77, -3.37, 18.33], [-4.77, -2.25, 19.9], [-6.36, -1.12, 19.92], [-6.35, -4.51, 21.51], [-4.77, -3.4, 21.47], [-4.74, -2.24, 23.01], [-6.35, -1.17, 23.03], [-6.32, -4.25, 24.61], [-4.72, -3.22, 24.64], [-1.59, -2.03, 7.43], [-6.36, -1.13, 7.2], [-3.18, -4.48, 8.75], [-1.59, -3.38, 8.79], [-1.59, -2.24, 10.41], [-3.18, -1.11, 10.38], [-3.18, -4.5, 11.97], [-1.59, -3.37, 11.97], [-1.59, -2.25, 13.56], [-3.18, -1.12, 13.56], [-6.36, -4.5, 15.15], [-1.59, -3.37, 15.15], [-1.59, -2.25, 16.74], [-6.36, -1.12, 16.74], [-3.18, -4.5, 18.33], [-1.59, -3.37, 18.33], [-1.59, -2.26, 19.92], [-3.18, -1.13, 19.91], [-3.19, -4.52, 21.49], [-1.59, -3.4, 21.51], [-1.61, -2.24, 23.08], [-3.19, -1.14, 22.99], [-3.25, -4.48, 24.57], [-1.66, -3.38, 24.64], [-4.77, -6.53, 7.43], [-3.18, -5.63, 7.2], [-6.36, -8.98, 8.75], [-4.77, -7.88, 8.79], [-4.77, -6.74, 10.41], [-6.36, -5.61, 10.38], [-3.18, 0.0, 11.97], [-4.77, -7.87, 11.97], [-4.77, -6.74, 13.56], [-6.36, -5.62, 13.56], [-0.0, 0.0, 15.15], [-4.77, -7.87, 15.15], [-4.77, -6.74, 16.74], [-3.18, -5.62, 16.74], [-3.18, 0.0, 18.33], [-4.77, -7.87, 18.33], [-4.77, -6.74, 19.92], [-6.36, -5.62, 19.93], [-6.36, -8.96, 21.46], [-4.78, -7.85, 21.52], [-4.8, -6.8, 23.2], [-6.33, -5.59, 23.18], [-3.22, -0.09, 24.57], [-4.78, -8.07, 24.68], [-7.95, -6.53, 7.43], [-6.36, -5.63, 7.2], [-3.18, -8.98, 8.75], [-7.95, -7.88, 8.79], [-7.95, -6.74, 10.41], [-3.18, -5.61, 10.38], [0.0, 0.0, 11.97], [-7.95, -7.87, 11.97], [-7.95, -6.74, 13.56], [-3.18, -5.62, 13.56], [-3.18, 0.0, 15.15], [-7.95, -7.87, 15.15], [-7.95, -6.74, 16.74], [-6.36, -5.62, 16.74], [0.0, 0.0, 18.33], [-7.95, -7.87, 18.33], [-7.95, -6.74, 19.91], [-3.18, -5.63, 19.91], [-3.18, -8.97, 21.49], [-7.95, -7.84, 21.51], [-7.93, -6.71, 23.12], [-3.21, -5.66, 23.09], [-9.5, -8.98, 24.53], [-7.93, -7.87, 24.64], [-5.01, -1.78, 50.4], [-9.26, -8.97, 49.88], [-7.13, -8.97, 48.01], [-9.27, -8.97, 46.11], [-5.01, -1.78, 45.69], [-9.28, -8.97, 43.95], [-5.02, -1.78, 43.51], [-7.15, -8.97, 41.62], [-5.02, -1.78, 39.73], [-9.28, -8.97, 39.29], [-5.01, -1.78, 37.55], [-9.26, -8.97, 37.11], [-7.13, -8.97, 35.22], [-9.26, -8.97, 33.33], [-5.01, -1.78, 32.89], [-9.29, -8.98, 31.16], [-5.02, -1.75, 30.71], [-7.18, -8.97, 28.85], [-4.99, -2.02, 26.75], [-6.12, -0.33, 26.44], [-1.83, -3.58, 50.4], [-2.9, -1.78, 49.88], [-0.77, -1.78, 48.01], [-2.91, -1.78, 46.11], [-1.83, -3.58, 45.69], [-2.92, -1.78, 43.95], [-1.84, -3.58, 43.51], [-0.79, -1.78, 41.62], [-1.84, -3.58, 39.73], [-2.92, -1.78, 39.29], [-1.83, -3.58, 37.55], [-2.9, -1.78, 37.11], [-0.77, -1.78, 35.22], [-2.9, -1.78, 33.33], [-1.83, -3.58, 32.89], [-2.92, -1.79, 31.16], [-1.83, -3.59, 30.72], [-0.86, -1.83, 28.77], [-1.86, -3.47, 26.82], [-3.04, -1.36, 26.24], [-8.19, -7.17, 50.4], [-2.9, -5.38, 49.88], [-7.13, -5.38, 48.01], [-2.91, -5.37, 46.11], [-8.19, -7.17, 45.69], [-2.92, -5.37, 43.95], [-8.2, -7.17, 43.51], [-7.15, -5.38, 41.62], [-8.2, -7.18, 39.73], [-2.92, -5.38, 39.29], [-8.19, -7.18, 37.55], [-2.9, -5.38, 37.11], [-7.13, -5.38, 35.22], [-2.9, -5.37, 33.33], [-8.19, -7.17, 32.89], [-2.94, -5.37, 31.16], [-8.18, -7.17, 30.72], [-7.21, -5.38, 28.96], [-8.18, -7.26, 26.74], [-2.99, -5.36, 26.34], [-5.01, -5.37, 50.4], [-6.08, -3.58, 49.88], [-3.95, -3.58, 48.01], [-6.09, -3.58, 46.11], [-5.01, -5.38, 45.69], [-6.1, -3.58, 43.95], [-5.02, -5.38, 43.51], [-3.97, -3.58, 41.62], [-5.02, -5.38, 39.73], [-6.1, -3.58, 39.29], [-5.01, -5.38, 37.55], [-6.08, -3.58, 37.11], [-3.95, -3.58, 35.22], [-6.08, -3.58, 33.33], [-5.01, -5.38, 32.89], [-6.08, -3.56, 31.16], [-5.05, -5.37, 30.76], [-3.95, -3.51, 28.76], [-5.04, -5.48, 27.26], [-6.22, -3.92, 26.62], [-5.01, -8.97, 50.4], [-6.08, -7.17, 49.88], [-3.95, -7.18, 48.01], [-6.09, -7.17, 46.11], [-5.01, -8.97, 45.69], [-6.1, -7.17, 43.95], [-5.02, -8.97, 43.51], [-3.97, -7.18, 41.62], [-5.02, -8.97, 39.73], [-6.1, -7.18, 39.29], [-5.01, -8.97, 37.55], [-6.08, -7.18, 37.11], [-3.95, -7.18, 35.22], [-6.08, -7.17, 33.33], [-5.01, -8.97, 32.89], [-6.08, -7.18, 31.18], [-5.04, -8.99, 30.73], [-3.89, -7.22, 28.86], [-5.01, -8.85, 26.99], [-6.16, -7.06, 26.73]], "relaxed_positions_A": [[-4.77, -2.03, 7.43], [-3.18, -1.13, 7.2], [-6.36, -4.48, 8.75], [-4.77, -3.38, 8.79], [-4.77, -2.24, 10.41], [-6.36, -1.11, 10.38], [-6.36, -4.5, 11.97], [-4.77, -3.37, 11.97], [-4.77, -2.25, 13.56], [-6.36, -1.12, 13.56], [-3.18, -4.5, 15.15], [-4.77, -3.37, 15.15], [-4.77, -2.25, 16.74], [-3.18, -1.12, 16.74], [-6.36, -4.5, 18.33], [-4.77, -3.37, 18.33], [-4.77, -2.25, 19.91], [-6.36, -1.12, 19.92], [-6.35, -4.51, 21.52], [-4.76, -3.4, 21.46], [-4.74, -2.24, 23.01], [-6.35, -1.17, 23.03], [-6.32, -4.24, 24.62], [-4.71, -3.2, 24.64], [-1.59, -2.03, 7.43], [-6.36, -1.13, 7.2], [-3.18, -4.48, 8.75], [-1.59, -3.38, 8.79], [-1.59, -2.24, 10.41], [-3.18, -1.11, 10.38], [-3.18, -4.5, 11.97], [-1.59, -3.37, 11.97], [-1.59, -2.25, 13.56], [-3.18, -1.12, 13.56], [-6.36, -4.5, 15.15], [-1.59, -3.37, 15.15], [-1.59, -2.25, 16.74], [-6.36, -1.12, 16.74], [-3.18, -4.5, 18.33], [-1.59, -3.37, 18.33], [-1.59, -2.26, 19.93], [-3.18, -1.13, 19.91], [-3.18, -4.53, 21.49], [-1.59, -3.4, 21.51], [-1.61, -2.25, 23.09], [-3.18, -1.14, 22.99], [-3.25, -4.48, 24.57], [-1.66, -3.37, 24.65], [-4.77, -6.53, 7.43], [-3.18, -5.63, 7.2], [-6.36, -8.98, 8.75], [-4.77, -7.88, 8.79], [-4.77, -6.74, 10.41], [-6.36, -5.61, 10.38], [-3.18, 0.0, 11.97], [-4.77, -7.87, 11.97], [-4.77, -6.74, 13.56], [-6.36, -5.62, 13.56], [0.0, 0.0, 15.15], [-4.77, -7.87, 15.15], [-4.77, -6.74, 16.74], [-3.18, -5.62, 16.74], [-3.18, 0.0, 18.33], [-4.77, -7.87, 18.33], [-4.77, -6.74, 19.93], [-6.36, -5.62, 19.93], [-6.35, -8.96, 21.46], [-4.77, -7.85, 21.52], [-4.8, -6.81, 23.21], [-6.33, -5.59, 23.18], [-3.21, -0.09, 24.57], [-4.77, -8.07, 24.69], [-7.95, -6.53, 7.43], [-6.36, -5.63, 7.2], [-3.18, -8.98, 8.75], [-7.95, -7.88, 8.79], [-7.95, -6.74, 10.41], [-3.18, -5.61, 10.38], [0.0, 0.0, 11.97], [-7.95, -7.87, 11.97], [-7.95, -6.74, 13.56], [-3.18, -5.62, 13.56], [-3.18, 0.0, 15.15], [-7.95, -7.87, 15.15], [-7.95, -6.74, 16.74], [-6.36, -5.62, 16.74], [0.0, 0.0, 18.33], [-7.95, -7.87, 18.33], [-7.95, -6.74, 19.92], [-3.18, -5.63, 19.9], [-3.18, -8.97, 21.49], [-7.94, -7.84, 21.52], [-7.92, -6.71, 23.13], [-3.21, -5.67, 23.09], [-9.49, -8.99, 24.53], [-7.92, -7.87, 24.65], [-5.03, -1.77, 50.43], [-9.28, -8.97, 49.9], [-7.15, -8.97, 48.03], [-9.28, -8.97, 46.14], [-5.03, -1.77, 45.71], [-9.29, -8.97, 43.97], [-5.04, -1.77, 43.54], [-7.17, -8.97, 41.64], [-5.04, -1.78, 39.75], [-9.29, -8.97, 39.32], [-5.03, -1.78, 37.58], [-9.28, -8.97, 37.14], [-7.15, -8.97, 35.25], [-9.28, -8.97, 33.35], [-5.03, -1.77, 32.92], [-9.31, -8.98, 31.18], [-5.04, -1.76, 30.73], [-7.2, -8.97, 28.85], [-4.99, -1.99, 26.78], [-6.11, -0.34, 26.45], [-1.85, -3.57, 50.43], [-2.92, -1.78, 49.9], [-0.79, -1.78, 48.03], [-2.92, -1.77, 46.14], [-1.85, -3.57, 45.71], [-2.93, -1.77, 43.97], [-1.86, -3.57, 43.54], [-0.81, -1.78, 41.64], [-1.86, -3.58, 39.75], [-2.93, -1.78, 39.32], [-1.85, -3.58, 37.58], [-2.92, -1.78, 37.14], [-0.79, -1.78, 35.25], [-2.92, -1.77, 33.35], [-1.85, -3.57, 32.92], [-2.94, -1.78, 31.18], [-1.85, -3.58, 30.74], [-0.86, -1.82, 28.78], [-1.86, -3.47, 26.83], [-3.01, -1.37, 26.25], [-8.21, -7.17, 50.43], [-2.92, -5.37, 49.9], [-7.15, -5.37, 48.03], [-2.92, -5.37, 46.14], [-8.21, -7.17, 45.71], [-2.93, -5.37, 43.97], [-8.22, -7.17, 43.54], [-7.17, -5.37, 41.64], [-8.22, -7.17, 39.75], [-2.93, -5.37, 39.32], [-8.21, -7.17, 37.58], [-2.92, -5.37, 37.14], [-7.15, -5.37, 35.25], [-2.92, -5.37, 33.35], [-8.21, -7.17, 32.92], [-2.96, -5.37, 31.18], [-8.21, -7.17, 30.74], [-7.24, -5.37, 28.95], [-8.16, -7.24, 26.76], [-3.0, -5.35, 26.35], [-5.03, -5.37, 50.43], [-6.1, -3.57, 49.9], [-3.97, -3.57, 48.03], [-6.1, -3.57, 46.14], [-5.03, -5.37, 45.71], [-6.11, -3.57, 43.97], [-5.04, -5.37, 43.54], [-3.99, -3.57, 41.64], [-5.04, -5.37, 39.75], [-6.11, -3.58, 39.32], [-5.03, -5.37, 37.58], [-6.1, -3.58, 37.14], [-3.97, -3.58, 35.25], [-6.1, -3.57, 33.35], [-5.03, -5.37, 32.92], [-6.1, -3.56, 31.18], [-5.06, -5.37, 30.78], [-3.94, -3.51, 28.78], [-5.04, -5.46, 27.26], [-6.21, -3.88, 26.63], [-5.03, -8.97, 50.43], [-6.1, -7.17, 49.9], [-3.97, -7.17, 48.03], [-6.1, -7.17, 46.14], [-5.03, -8.97, 45.71], [-6.11, -7.17, 43.97], [-5.04, -8.97, 43.54], [-3.99, -7.17, 41.64], [-5.04, -8.97, 39.75], [-6.11, -7.17, 39.32], [-5.03, -8.97, 37.58], [-6.1, -7.17, 37.14], [-3.97, -7.17, 35.25], [-6.1, -7.17, 33.35], [-5.03, -8.97, 32.92], [-6.09, -7.18, 31.19], [-5.05, -8.98, 30.75], [-3.89, -7.22, 28.86], [-5.01, -8.85, 26.99], [-6.16, -7.06, 26.73]], "largest_force_eV_per_A": 0.058}, "run_times": ["structure search with the learned potential PET-MAD and D3 (196 atoms): 297 s on 16 vCPUs (AMD EPYC).", "r²SCAN+rVV10 potentials and edges of a bulk crystal in our DFT code, 2 runs (2 to 10 atoms): 6 to 8 s each on 16 vCPUs (AMD EPYC).", "HSE06 band edges of a bulk crystal in our DFT code, 2 runs (2 to 10 atoms): 4 to 9 s each on 16 vCPUs (AMD EPYC).", "r²SCAN+rVV10 relaxation of a slab in our DFT code, 3 runs (96 to 196 atoms): 143 to 356 s each on 16 vCPUs (Intel Xeon).", "r²SCAN+rVV10 single point of a slab in our DFT code (196 atoms): 219 s on 60 vCPUs (Intel Xeon).", "r²SCAN+rVV10 single point of a slab in our DFT code, 2 runs (96 to 100 atoms): 155 to 208 s each on 16 vCPUs (Intel Xeon)."]}